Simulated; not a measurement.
{"series": "Adsorption of single atoms on Si(111), with one F on each top Si atom", "what_changes": "the element", "about": "These values are gathered from the members' own records, and the series may have further members that aren't given here. A pair of members is compared in the methods that have both. The methods disagree on it if two put it in opposite orders, each by more than any stated margin, and it's otherwise too close to tell if one is within that margin. Signs are counted likewise. A percentage is null where the mean size is within the margin. Agreement between methods doesn't show that they're right.", "quantities": [{"quantity": "adsorption energy, in eV", "methods_and_checks": ["Plane-wave PAW DFT, with one adsorbate in a periodic slab's cell. A learned potential proposed the poses, r²SCAN+rVV10 relaxed the best, and the other functionals took its lowest structure, which they relaxed again on metals and left as it was elsewhere, so another form may be lower in them. Each value is for the lowest structure found in which the adsorbate stays whole, counted from the clean slab and the free adsorbate, and is negative for binding. A member that reacted in every start, or in effect in its lowest structure, is missing. Reactions weren't searched for and no barrier was calculated, so a member with no remark on a lower product may be only metastable too. Members can also differ in their cell, as each one's coverage shows, and unlike surfaces in their slab's thickness and in how fully they're ended."], "members": [{"member": "H", "note": "0.9 per nm²; H bonded to the surface's Si at 1.49 Å, with 1 Si–Si bond of the slab opened; its class is unchecked against measurements", "r²SCAN+rVV10": -1.0, "rev-vdW-DF2": -1.08, "RPBE-D3": -0.93, "HSE06-D3": -0.87, "ωB97M-V": -0.88}, {"member": "N", "note": "0.9 per nm²; N bonded to the surface's Si at 1.74 Å, reaching below the outermost atoms; its class is unchecked against measurements", "r²SCAN+rVV10": -4.33, "rev-vdW-DF2": -4.54, "RPBE-D3": -4.06, "HSE06-D3": -4.27, "ωB97M-V": -4.39}, {"member": "F", "note": "0.9 per nm²; F bonded to the surface's Si at 1.61 Å, with 1 Si–Si bond of the slab opened; its class is unchecked against measurements", "r²SCAN+rVV10": -3.55, "rev-vdW-DF2": -3.64, "RPBE-D3": -3.26, "HSE06-D3": -3.24, "ωB97M-V": -3.34}, {"member": "Cl", "note": "0.9 per nm²; Cl bonded to the surface's Si at 2.06 Å, with 1 Si–Si bond of the slab opened; its class is unchecked against measurements", "r²SCAN+rVV10": -1.73, "rev-vdW-DF2": -1.67, "RPBE-D3": -1.46, "HSE06-D3": -1.57, "ωB97M-V": -1.48}], "agreement": {"margin": 0.05, "all methods": {"on_each_member's_sign": {"agree": 4, "disagree": 0}, "on_each_pair's_order": {"agree": 6, "disagree": 0}}, "rev-vdW-DF2 against r²SCAN+rVV10": {"on_each_member's_sign": {"agree": 4, "disagree": 0}, "on_each_pair's_order": {"agree": 6, "disagree": 0}, "mean_difference": -0.08, "mean_absolute_difference_as_percent_of_the_mean_size": 4.1, "mean_absolute_difference_in_changes_between_members_as_percent_of_their_mean_size": 6.9}, "RPBE-D3 against r²SCAN+rVV10": {"on_each_member's_sign": {"agree": 4, "disagree": 0}, "on_each_pair's_order": {"agree": 6, "disagree": 0}, "mean_difference": 0.225, "mean_absolute_difference_as_percent_of_the_mean_size": 8.5, "mean_absolute_difference_in_changes_between_members_as_percent_of_their_mean_size": 5.6}, "HSE06-D3 against r²SCAN+rVV10": {"on_each_member's_sign": {"agree": 4, "disagree": 0}, "on_each_pair's_order": {"agree": 6, "disagree": 0}, "mean_difference": 0.165, "mean_absolute_difference_as_percent_of_the_mean_size": 6.2, "mean_absolute_difference_in_changes_between_members_as_percent_of_their_mean_size": 6.6}, "ωB97M-V against r²SCAN+rVV10": {"on_each_member's_sign": {"agree": 4, "disagree": 0}, "on_each_pair's_order": {"agree": 6, "disagree": 0}, "mean_difference": 0.13, "mean_absolute_difference_as_percent_of_the_mean_size": 6.0, "mean_absolute_difference_in_changes_between_members_as_percent_of_their_mean_size": 8.6}}}]}